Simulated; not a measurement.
{"series": "Thermal ALD from TiCpCl3 and Al(CH3)3 and then H2", "what_changes": "the film or its face", "about": "These values are gathered from the members' own records, and the series may have further members that aren't given here. A pair of members is compared in the methods that have both. The methods disagree on it if two put it in opposite orders, each by more than any stated margin, and it's otherwise too close to tell if one is within that margin. Signs are counted likewise. A percentage is null where the mean size is within the margin. Agreement between methods doesn't show that they're right.", "quantities": [{"quantity": "the lowest temperature at which one dose of the precursor by itself leaves a C atom a nm² in broken ligands, in K", "methods_and_checks": ["Our own mean-field simulations of thermal ALD on one face of the film, every 25 °C from 50 to 650 °C, with rate constants from plane-wave DFT: rev-vdW-DF2's structures and vibrations, and each functional's single points. Doses are 10 Pa of the precursor for 2 s and 100 Pa of each co-reactant for 10 s. optB88-vdW is close kin to rev-vdW-DF2, and RPBE has no dispersion, which can give a molecule a false barrier to landing. The model has only the film's own surface and buries free carbon only where a quantity says so, so it can miss the decomposition that ends a real window. It assumes that by-products never return, so that an uphill cycle can run, that a dose of Si or B limits itself, and that just one layer of a compound film can react in a cycle, and mixes freely. It also assumes that H and a co-reactant's own species don't crowd the precursor's, though in DFT's layers they do. Many windows rest on that, so a note gives rev-vdW-DF2's value with shared crowding where it differs. Each cycle has its own list of steps, whose choice can change a carbon-bearing precursor's growth hundreds of times, and decide whether there is any. A full layer can jam, since a step's products need their whole size in it, which can give a false lack of growth. Growth can be very sensitive to those sizes: making one residue 7% smaller cut one cycle's a hundredfold, and giving fragments that differ only in H their own sizes, in place of one, moved some onsets by over 200 K, in several functionals alike. Growth counts as the film's where it's near its composition, the precursor doesn't go on depositing with its residues, and no one foreign solid stays favoured, with over one atom a nm² of its foreign elements on the face, through all the doses (in unlimited growth, the precursor's) of the last cycle, or of most of the last ones where they swing. One usually is after some dose, so a real film may be impure. Growth doesn't count as self-limited where a longer dose of the precursor, or of a co-reactant with Al or Zn, was found to raise the deposit steeply, to several layers. All four functionals put every checked deposition from a halide, a carbonyl or RuO4 too far uphill, by about half of its enthalpy's mean size, so a lack of growth, or etching, may be false even where they agree. This model missed our pass mark against published processes (70% of each outcome right, and temperatures within 50 K, better than guessing their median and 75% in order). So did an earlier version, whose cases guided its changes. It ran at its own doses, on flat faces, and is fitted to no case, but wasn't built blind to any. Growth counted, self-limited or not, at any temperature that the paper tried, unless one foreign solid stayed favoured. The figures are rev-vdW-DF2's. Its new cases are too few for a pass. Of 6 processes that grew the metal, it grew it in 3, but all of those are just old cases with one more dose. In 6 that grew an oxide or a nitride, it grew no metal, but nothing else either. For 7 precursors, its temperatures of decomposition were a mean 219 K from the published ones (42% of the absolute temperature; +162 K with its sign), or 120 K (23%; +40 K) if their carbon can become graphite, against 85 K for guessing their median. Many of the published ones are only upper bounds, and one is disputed. On the old cases, which are no test of the changes, it grew the metal in 19 of the 24 that did (RPBE in 4, and rev-vdW-DF2 in 2 if every adsorbate crowds every other), and wrongly in 3 of the 11 that didn't. It was off by 78 K (16%; +58 K) in 18 lowest reported temperatures of growth, against 47 K for guessing, and by 267 K (50%; +255 K) in 8 of decomposition, or 126 K (24%; +37 K) with graphite, against 86 K. Temperatures outside 50 to 650 °C count as those ends, and without graphite 9 of the 15 precursors didn't decompose below 650 °C. Most of the processes that grew the metal burn the ligands of Ru, Rh or Ir, and none confirms the model's growth from a chloride, or of a silicide or an aluminide. The model also missed our pass mark on published processes for Co, Cu, Ni, Pt, W and four nitrides, with no silicide or aluminide among them. They were listed beforehand, but the model was then changed after runs on closely related cycles, and a few weren't calculated. In rev-vdW-DF2 it grew the metal in 13 of 15 that did (7 if every adsorbate crowds every other, and 4 in RPBE), though two of those were only a Cu precursor's own decomposition. The count stayed at 13 until more of nitrogen's steps were added, which made it 14, but that came after these results had been seen, so the gain is no test. It grew the metal in just 2 of 12 more that had been set aside as poorer tests. It grew a conducting nitride in 2 of 10 that did, and only from 450 °C. Of 28 that gave an oxide, another nitride or nothing, it wrongly grew the conductor in 11 (4 with that crowding), and nothing in 14. With O₂ or O₃ as the only co-reactant, all 12 processes of Co, Cu, Ni and W really gave oxides, but it gave the metal in 7. It was off by a mean 122 K (23% of the absolute temperature; +89 K with its sign) in 11 lowest reported temperatures of growth, most of all on the nitrides, against 79 K for guessing their median. In 11 temperatures of decomposition, many only bounds and none on Cu or Ni, it was off by 264 K (51%; +264 K), or 135 K (26%; +84 K) with graphite, against 66 K. Those figures count as 650 °C the 2 that didn't grow below that, and the 7 that didn't decompose (1 with graphite)."], "members": [{"member": "Al₃Ti(110)", "note": "None up to 923 K in RPBE. With shared crowding, 548 K. The precursor's carbon has no sink in the model's main runs, so any that stays shuts the face, and limits the growth by assumption. A lack of deposition by the precursor alone, or a window's upper end, is therefore no sign that it's stable. In the other limit, if its carbon can also become graphite with no barrier, which may be too easy, the precursor alone first goes on depositing at 350 °C in rev-vdW-DF2. Only bare C atoms and chains become graphite, so any other fragments can jam the face, and delay that by over 100 K.", "rev-vdW-DF2": 498.0, "r²SCAN+rVV10": 573.0, "optB88-vdW": 548.0}, {"member": "γ-TiAl(110)", "note": "None up to 923 K in RPBE. With shared crowding, 698 K. The precursor's carbon has no sink in the model's main runs, so any that stays shuts the face, and limits the growth by assumption. A lack of deposition by the precursor alone, or a window's upper end, is therefore no sign that it's stable. In the other limit, if its carbon can also become graphite with no barrier, which may be too easy, the precursor alone first goes on depositing at 425 °C in rev-vdW-DF2. Only bare C atoms and chains become graphite, so any other fragments can jam the face, and delay that by over 100 K.", "rev-vdW-DF2": 548.0, "r²SCAN+rVV10": 573.0, "optB88-vdW": 573.0}], "agreement": {"margin": 25.0, "all methods": {"on_each_member's_sign": {"agree": 2, "disagree": 0}, "on_each_pair's_order": {"agree": 0, "disagree": 0, "too_close_to_tell": 1}}, "r²SCAN+rVV10 against rev-vdW-DF2": {"on_each_member's_sign": {"agree": 2, "disagree": 0}, "on_each_pair's_order": {"agree": 0, "disagree": 0, "too_close_to_tell": 1}, "mean_difference": 50.0, "mean_absolute_difference_as_percent_of_the_mean_size": 9.6, "mean_absolute_difference_in_changes_between_members_as_percent_of_their_mean_size": 100.0}, "optB88-vdW against rev-vdW-DF2": {"on_each_member's_sign": {"agree": 2, "disagree": 0}, "on_each_pair's_order": {"agree": 0, "disagree": 0, "too_close_to_tell": 1}, "mean_difference": 37.5, "mean_absolute_difference_as_percent_of_the_mean_size": 7.2, "mean_absolute_difference_in_changes_between_members_as_percent_of_their_mean_size": 50.0}}}, {"quantity": "the lowest temperature at which the precursor by itself goes on depositing if its carbon can also become graphite with no barrier, in K", "methods_and_checks": ["Our own mean-field simulations of thermal ALD on one face of the film, every 25 °C from 50 to 650 °C, with rate constants from plane-wave DFT: rev-vdW-DF2's structures and vibrations, and each functional's single points. Doses are 10 Pa of the precursor for 2 s and 100 Pa of each co-reactant for 10 s. optB88-vdW is close kin to rev-vdW-DF2, and RPBE has no dispersion, which can give a molecule a false barrier to landing. The model has only the film's own surface and buries free carbon only where a quantity says so, so it can miss the decomposition that ends a real window. It assumes that by-products never return, so that an uphill cycle can run, that a dose of Si or B limits itself, and that just one layer of a compound film can react in a cycle, and mixes freely. It also assumes that H and a co-reactant's own species don't crowd the precursor's, though in DFT's layers they do. Many windows rest on that, so a note gives rev-vdW-DF2's value with shared crowding where it differs. Each cycle has its own list of steps, whose choice can change a carbon-bearing precursor's growth hundreds of times, and decide whether there is any. A full layer can jam, since a step's products need their whole size in it, which can give a false lack of growth. Growth can be very sensitive to those sizes: making one residue 7% smaller cut one cycle's a hundredfold, and giving fragments that differ only in H their own sizes, in place of one, moved some onsets by over 200 K, in several functionals alike. Growth counts as the film's where it's near its composition, the precursor doesn't go on depositing with its residues, and no one foreign solid stays favoured, with over one atom a nm² of its foreign elements on the face, through all the doses (in unlimited growth, the precursor's) of the last cycle, or of most of the last ones where they swing. One usually is after some dose, so a real film may be impure. Growth doesn't count as self-limited where a longer dose of the precursor, or of a co-reactant with Al or Zn, was found to raise the deposit steeply, to several layers. All four functionals put every checked deposition from a halide, a carbonyl or RuO4 too far uphill, by about half of its enthalpy's mean size, so a lack of growth, or etching, may be false even where they agree. This model missed our pass mark against published processes (70% of each outcome right, and temperatures within 50 K, better than guessing their median and 75% in order). So did an earlier version, whose cases guided its changes. It ran at its own doses, on flat faces, and is fitted to no case, but wasn't built blind to any. Growth counted, self-limited or not, at any temperature that the paper tried, unless one foreign solid stayed favoured. The figures are rev-vdW-DF2's. Its new cases are too few for a pass. Of 6 processes that grew the metal, it grew it in 3, but all of those are just old cases with one more dose. In 6 that grew an oxide or a nitride, it grew no metal, but nothing else either. For 7 precursors, its temperatures of decomposition were a mean 219 K from the published ones (42% of the absolute temperature; +162 K with its sign), or 120 K (23%; +40 K) if their carbon can become graphite, against 85 K for guessing their median. Many of the published ones are only upper bounds, and one is disputed. On the old cases, which are no test of the changes, it grew the metal in 19 of the 24 that did (RPBE in 4, and rev-vdW-DF2 in 2 if every adsorbate crowds every other), and wrongly in 3 of the 11 that didn't. It was off by 78 K (16%; +58 K) in 18 lowest reported temperatures of growth, against 47 K for guessing, and by 267 K (50%; +255 K) in 8 of decomposition, or 126 K (24%; +37 K) with graphite, against 86 K. Temperatures outside 50 to 650 °C count as those ends, and without graphite 9 of the 15 precursors didn't decompose below 650 °C. Most of the processes that grew the metal burn the ligands of Ru, Rh or Ir, and none confirms the model's growth from a chloride, or of a silicide or an aluminide. The model also missed our pass mark on published processes for Co, Cu, Ni, Pt, W and four nitrides, with no silicide or aluminide among them. They were listed beforehand, but the model was then changed after runs on closely related cycles, and a few weren't calculated. In rev-vdW-DF2 it grew the metal in 13 of 15 that did (7 if every adsorbate crowds every other, and 4 in RPBE), though two of those were only a Cu precursor's own decomposition. The count stayed at 13 until more of nitrogen's steps were added, which made it 14, but that came after these results had been seen, so the gain is no test. It grew the metal in just 2 of 12 more that had been set aside as poorer tests. It grew a conducting nitride in 2 of 10 that did, and only from 450 °C. Of 28 that gave an oxide, another nitride or nothing, it wrongly grew the conductor in 11 (4 with that crowding), and nothing in 14. With O₂ or O₃ as the only co-reactant, all 12 processes of Co, Cu, Ni and W really gave oxides, but it gave the metal in 7. It was off by a mean 122 K (23% of the absolute temperature; +89 K with its sign) in 11 lowest reported temperatures of growth, most of all on the nitrides, against 79 K for guessing their median. In 11 temperatures of decomposition, many only bounds and none on Cu or Ni, it was off by 264 K (51%; +264 K), or 135 K (26%; +84 K) with graphite, against 66 K. Those figures count as 650 °C the 2 that didn't grow below that, and the 7 that didn't decompose (1 with graphite)."], "members": [{"member": "Al₃Ti(110)", "note": "No temperature can be given in RPBE. The precursor's carbon has no sink in the model's main runs, so any that stays shuts the face, and limits the growth by assumption. A lack of deposition by the precursor alone, or a window's upper end, is therefore no sign that it's stable. In the other limit, if its carbon can also become graphite with no barrier, which may be too easy, the precursor alone first goes on depositing at 350 °C in rev-vdW-DF2. Only bare C atoms and chains become graphite, so any other fragments can jam the face, and delay that by over 100 K.", "rev-vdW-DF2": 623.0, "r²SCAN+rVV10": 648.0, "optB88-vdW": 623.0}, {"member": "γ-TiAl(110)", "note": "No temperature can be given in RPBE. With shared crowding, 723 K. The precursor's carbon has no sink in the model's main runs, so any that stays shuts the face, and limits the growth by assumption. A lack of deposition by the precursor alone, or a window's upper end, is therefore no sign that it's stable. In the other limit, if its carbon can also become graphite with no barrier, which may be too easy, the precursor alone first goes on depositing at 425 °C in rev-vdW-DF2. Only bare C atoms and chains become graphite, so any other fragments can jam the face, and delay that by over 100 K.", "rev-vdW-DF2": 698.0, "r²SCAN+rVV10": 773.0, "optB88-vdW": 698.0}], "agreement": {"margin": 25.0, "all methods": {"on_each_member's_sign": {"agree": 2, "disagree": 0}, "on_each_pair's_order": {"agree": 1, "disagree": 0}}, "r²SCAN+rVV10 against rev-vdW-DF2": {"on_each_member's_sign": {"agree": 2, "disagree": 0}, "on_each_pair's_order": {"agree": 1, "disagree": 0}, "mean_difference": 50.0, "mean_absolute_difference_as_percent_of_the_mean_size": 7.6, "mean_absolute_difference_in_changes_between_members_as_percent_of_their_mean_size": 66.7}, "optB88-vdW against rev-vdW-DF2": {"on_each_member's_sign": {"agree": 2, "disagree": 0}, "on_each_pair's_order": {"agree": 1, "disagree": 0}, "mean_difference": 0.0, "mean_absolute_difference_as_percent_of_the_mean_size": 0.0, "mean_absolute_difference_in_changes_between_members_as_percent_of_their_mean_size": 0.0}}}, {"quantity": "the width of the film's window of self-limited growth up to 400 °C, in K (25 for each temperature in it)", "methods_and_checks": ["Our own mean-field simulations of thermal ALD on one face of the film, every 25 °C from 50 to 650 °C, with rate constants from plane-wave DFT: rev-vdW-DF2's structures and vibrations, and each functional's single points. Doses are 10 Pa of the precursor for 2 s and 100 Pa of each co-reactant for 10 s. optB88-vdW is close kin to rev-vdW-DF2, and RPBE has no dispersion, which can give a molecule a false barrier to landing. The model has only the film's own surface and buries free carbon only where a quantity says so, so it can miss the decomposition that ends a real window. It assumes that by-products never return, so that an uphill cycle can run, that a dose of Si or B limits itself, and that just one layer of a compound film can react in a cycle, and mixes freely. It also assumes that H and a co-reactant's own species don't crowd the precursor's, though in DFT's layers they do. Many windows rest on that, so a note gives rev-vdW-DF2's value with shared crowding where it differs. Each cycle has its own list of steps, whose choice can change a carbon-bearing precursor's growth hundreds of times, and decide whether there is any. A full layer can jam, since a step's products need their whole size in it, which can give a false lack of growth. Growth can be very sensitive to those sizes: making one residue 7% smaller cut one cycle's a hundredfold, and giving fragments that differ only in H their own sizes, in place of one, moved some onsets by over 200 K, in several functionals alike. Growth counts as the film's where it's near its composition, the precursor doesn't go on depositing with its residues, and no one foreign solid stays favoured, with over one atom a nm² of its foreign elements on the face, through all the doses (in unlimited growth, the precursor's) of the last cycle, or of most of the last ones where they swing. One usually is after some dose, so a real film may be impure. Growth doesn't count as self-limited where a longer dose of the precursor, or of a co-reactant with Al or Zn, was found to raise the deposit steeply, to several layers. All four functionals put every checked deposition from a halide, a carbonyl or RuO4 too far uphill, by about half of its enthalpy's mean size, so a lack of growth, or etching, may be false even where they agree. This model missed our pass mark against published processes (70% of each outcome right, and temperatures within 50 K, better than guessing their median and 75% in order). So did an earlier version, whose cases guided its changes. It ran at its own doses, on flat faces, and is fitted to no case, but wasn't built blind to any. Growth counted, self-limited or not, at any temperature that the paper tried, unless one foreign solid stayed favoured. The figures are rev-vdW-DF2's. Its new cases are too few for a pass. Of 6 processes that grew the metal, it grew it in 3, but all of those are just old cases with one more dose. In 6 that grew an oxide or a nitride, it grew no metal, but nothing else either. For 7 precursors, its temperatures of decomposition were a mean 219 K from the published ones (42% of the absolute temperature; +162 K with its sign), or 120 K (23%; +40 K) if their carbon can become graphite, against 85 K for guessing their median. Many of the published ones are only upper bounds, and one is disputed. On the old cases, which are no test of the changes, it grew the metal in 19 of the 24 that did (RPBE in 4, and rev-vdW-DF2 in 2 if every adsorbate crowds every other), and wrongly in 3 of the 11 that didn't. It was off by 78 K (16%; +58 K) in 18 lowest reported temperatures of growth, against 47 K for guessing, and by 267 K (50%; +255 K) in 8 of decomposition, or 126 K (24%; +37 K) with graphite, against 86 K. Temperatures outside 50 to 650 °C count as those ends, and without graphite 9 of the 15 precursors didn't decompose below 650 °C. Most of the processes that grew the metal burn the ligands of Ru, Rh or Ir, and none confirms the model's growth from a chloride, or of a silicide or an aluminide. The model also missed our pass mark on published processes for Co, Cu, Ni, Pt, W and four nitrides, with no silicide or aluminide among them. They were listed beforehand, but the model was then changed after runs on closely related cycles, and a few weren't calculated. In rev-vdW-DF2 it grew the metal in 13 of 15 that did (7 if every adsorbate crowds every other, and 4 in RPBE), though two of those were only a Cu precursor's own decomposition. The count stayed at 13 until more of nitrogen's steps were added, which made it 14, but that came after these results had been seen, so the gain is no test. It grew the metal in just 2 of 12 more that had been set aside as poorer tests. It grew a conducting nitride in 2 of 10 that did, and only from 450 °C. Of 28 that gave an oxide, another nitride or nothing, it wrongly grew the conductor in 11 (4 with that crowding), and nothing in 14. With O₂ or O₃ as the only co-reactant, all 12 processes of Co, Cu, Ni and W really gave oxides, but it gave the metal in 7. It was off by a mean 122 K (23% of the absolute temperature; +89 K with its sign) in 11 lowest reported temperatures of growth, most of all on the nitrides, against 79 K for guessing their median. In 11 temperatures of decomposition, many only bounds and none on Cu or Ni, it was off by 264 K (51%; +264 K), or 135 K (26%; +84 K) with graphite, against 66 K. Those figures count as 650 °C the 2 that didn't grow below that, and the 7 that didn't decompose (1 with graphite)."], "members": [{"member": "Al₃Ti(110)", "note": "The precursor's carbon has no sink in the model's main runs, so any that stays shuts the face, and limits the growth by assumption. A lack of deposition by the precursor alone, or a window's upper end, is therefore no sign that it's stable. In the other limit, if its carbon can also become graphite with no barrier, which may be too easy, the precursor alone first goes on depositing at 350 °C in rev-vdW-DF2. Only bare C atoms and chains become graphite, so any other fragments can jam the face, and delay that by over 100 K.", "rev-vdW-DF2": 0.0, "r²SCAN+rVV10": 0.0, "optB88-vdW": 0.0, "RPBE": 0.0}, {"member": "γ-TiAl(110)", "note": "The precursor's carbon has no sink in the model's main runs, so any that stays shuts the face, and limits the growth by assumption. A lack of deposition by the precursor alone, or a window's upper end, is therefore no sign that it's stable. In the other limit, if its carbon can also become graphite with no barrier, which may be too easy, the precursor alone first goes on depositing at 425 °C in rev-vdW-DF2. Only bare C atoms and chains become graphite, so any other fragments can jam the face, and delay that by over 100 K.", "rev-vdW-DF2": 0.0, "r²SCAN+rVV10": 0.0, "optB88-vdW": 0.0, "RPBE": 0.0}], "agreement": {"margin": 25.0, "all methods but RPBE": {"on_each_member's_sign": {"agree": 0, "disagree": 0, "too_close_to_tell": 2}, "on_each_pair's_order": {"agree": 0, "disagree": 0, "too_close_to_tell": 1}}, "all methods": {"on_each_member's_sign": {"agree": 0, "disagree": 0, "too_close_to_tell": 2}, "on_each_pair's_order": {"agree": 0, "disagree": 0, "too_close_to_tell": 1}}, "r²SCAN+rVV10 against rev-vdW-DF2": {"on_each_member's_sign": {"agree": 0, "disagree": 0, "too_close_to_tell": 2}, "on_each_pair's_order": {"agree": 0, "disagree": 0, "too_close_to_tell": 1}, "mean_difference": 0.0, "mean_absolute_difference_as_percent_of_the_mean_size": null, "mean_absolute_difference_in_changes_between_members_as_percent_of_their_mean_size": null}, "optB88-vdW against rev-vdW-DF2": {"on_each_member's_sign": {"agree": 0, "disagree": 0, "too_close_to_tell": 2}, "on_each_pair's_order": {"agree": 0, "disagree": 0, "too_close_to_tell": 1}, "mean_difference": 0.0, "mean_absolute_difference_as_percent_of_the_mean_size": null, "mean_absolute_difference_in_changes_between_members_as_percent_of_their_mean_size": null}, "RPBE against rev-vdW-DF2": {"on_each_member's_sign": {"agree": 0, "disagree": 0, "too_close_to_tell": 2}, "on_each_pair's_order": {"agree": 0, "disagree": 0, "too_close_to_tell": 1}, "mean_difference": 0.0, "mean_absolute_difference_as_percent_of_the_mean_size": null, "mean_absolute_difference_in_changes_between_members_as_percent_of_their_mean_size": null}}}]}